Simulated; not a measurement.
{"material": "Pmn2₁ Ag₃PS₄(010) on I4₁/a CaWO₄(112)", "family": "junctions of semiconductors and insulators", "design": {"substrate": "CaWO4", "film": "Ag3PS4", "fit": 1}, "method": "One abrupt interface between two stoichiometric slabs in vacuum, at 0 K, with the film strained to the substrate. Indices are on the axes of each space group's standard setting. Each crystal was relaxed beforehand in r²SCAN+rVV10 in VASP. The learned potential PET-MAD ranked its faces and endings, and with D3 chose the arrangement, and but for magnetic metals and some other magnets set the film's thinning and inner displacements and each slab's far face, which DFT holds as they are. r²SCAN+rVV10 in our DFT code (PAW, 480 eV, dipole correction) relaxed up to 6 Å on each side of the interface, and the same atoms of each slab alone, for up to three pairs of endings. The values are those of the pair with the highest work of separation less the cost of its two cuts, which is the potential's less what the bare slabs gain in DFT. Band edges are those of the unstrained bulk crystals in HSE06, plus any spin–orbit shift from r²SCAN in VASP, lined up by the atoms' potentials in each slab's middle, and followed to the interface along any field there.", "check_against_measurements": {"summary": "The valence offsets were compared with published measurements on 103 pairs, whatever face was measured, and the conduction offsets on 40, many of them derived from measured gaps. They were 0.91 and 0.93 eV off (root mean square). Half of the valence offsets were within 0.38 eV, but 19 missed by over 1 eV, and the worst by 3.9 eV. Sorted afterwards, those with a face that is said to be made neutral by a partly filled plane, or with a warning of a field, did no better than predicting no change, and those with a gap of over 6 eV were about 1.2 eV off. The work and the dipole are unchecked. About a fifth of the library was added after this comparison: most of its magnets, ordered alloys and semimetals, every crystal of over 24 atoms, and those with Pr, Nd or a noble gas.", "properties": {"valence offset": {"bar": "missed, with a mean error in a change of 0.92 eV, against a bar of 0.35 and 1.76 for predicting no change", "least_change_taken_as_resolved": "0.95 eV"}, "conduction offset": {"bar": "missed, with a mean error in a change of 0.70 eV, against a bar of 0.35 and 1.42 for predicting no change", "least_change_taken_as_resolved": "0.95 eV"}}}, "known_limit": "Our DFT code often warns that a k-mesh, which is shifted off Γ, lacks the crystal's symmetry. For 107 bulk crystals with that warning, the HSE06 gaps were within 0.1 eV of VASP's. Its effect on the slabs is untested.", "warnings": ["Nothing tests how far the two crystals would react in time, or whether this interface could be grown. Other faces, endings or oxygen contents can give very different values."], "substrate": {"formula": "CaWO4", "space_group": "I4_1/a", "lattice_lengths_A": [5.222, 5.222, 11.258], "face": "(112)", "cells_in_the_ending": 1, "outer_planes_before_relaxing": "O, O₂ at 1.0 Å, Ca₂W₂O at 1.7 Å, O at 2.0 Å", "on_the_relaxed_bare_face": "each element's outermost atom lies at a depth of 0.0 Å for O, 1.7 Å for W and 1.8 Å for Ca", "hse06_gap_eV": 5.58, "r2scan_rvv10_gap_without_spin_orbit_coupling_eV": 4.54, "spin_orbit_coupling_included": true, "bare_ionisation_energy_eV": 8.58, "bare_electron_affinity_eV": 3.0}, "film": {"formula": "Ag3PS4", "space_group": "Pmn2_1", "lattice_lengths_A": [7.557, 6.855, 6.489], "face": "(010)", "cells_in_the_ending": 1, "outer_planes_before_relaxing": "S₂, Ag₂ at 0.3 Å, PS at 1.0 Å, Ag at 1.4 Å", "on_the_relaxed_bare_face": "each element's outermost atom lies at a depth of 0.0 Å for S, 0.9 Å for Ag and 1.0 Å for P", "note": "The lattice lengths are the unstrained crystal's, and the bare levels the strained film's.", "hse06_gap_eV": 2.3, "r2scan_rvv10_gap_without_spin_orbit_coupling_eV": 1.55, "spin_orbit_coupling_included": true, "bare_ionisation_energy_eV": 6.16, "bare_electron_affinity_eV": 3.87}, "fit": "1 cell of Ag₃PS₄(010) on 1 of CaWO₄(112), with [001] along [11-1], in 49.7 Å² and 136 atoms; the film is strained by +3.8% and −2.3% in the plane and −0.9% along its normal", "values": {"valence_offset_eV": 2.62, "conduction_offset_eV": -0.67, "work_of_separation_J_per_m2": 0.51, "shortest_distance_across_A": 2.57, "interface_dipole_eV": 0.2, "alignment": "straddling (type I), with the lower conduction edge in Ag₃PS₄ and the higher valence edge in Ag₃PS₄"}, "standard_errors": {}, "definitions": {"valence_offset_eV": "The film's valence edge less the substrate's.", "conduction_offset_eV": "The film's conduction edge less the substrate's.", "work_of_separation_J_per_m2": "The energy to part the interface into two relaxed slabs, with the film still strained.", "shortest_distance_across_A": "The shortest distance between an atom of the substrate and one of the film.", "interface_dipole_eV": "How far joining raises the film's levels against the substrate's, from where a common vacuum level puts them."}, "search": ["the learned potential PET-MAD, with D3's dispersion, relaxed 32 placings, and has a work of separation of 0.49 J/m² for this one", "CaWO₄ ends, before relaxing and in one cell of its face, in O, O₂ at 1.0 Å, Ca₂W₂O at 1.7 Å, O at 2.0 Å", "Ag₃PS₄ ends, before relaxing and in one cell of its face, in S₂, Ag₂ at 0.3 Å, PS at 1.0 Å, Ag at 1.4 Å"], "other_endings": [], "bonding": "shortest distance across 2.57 Å (Ag–O, the film's atom first); contacts within 1.17 times their covalent radii and 0.7 Å of both atoms' shortest: S–Ca 2.0 per nm² at 2.97 Å", "structure": {"cell_A": [[6.732, 0.0, 0.0], [0.0, 7.385, 0.0], [0.0, 0.0, 60.48]], "symbols": "O O O O Ca Ca W W O O O O O O O O Ca Ca W W O O O O O O O O Ca Ca W W O O O O O O O O Ca Ca W W O O O O O O O O Ca Ca W W O O O O O O O O Ca Ca W W O O O O S S Ag Ag P S Ag S S Ag S P Ag Ag S S S S Ag Ag P S Ag S S Ag S P Ag Ag S S S S Ag Ag P S Ag S S Ag S P Ag Ag S S S S Ag Ag P S Ag S S Ag S P Ag Ag S S", "substrate_atoms": 72, "positions_from_the_learned_potential_A": [[0.2, 5.69, 7.51], [3.91, 5.94, 8.44], [1.71, 0.4, 8.64], [4.32, 1.53, 8.82], [6.63, 1.7, 9.39], [3.49, 3.78, 9.34], [0.0, 5.48, 9.2], [3.35, 0.04, 9.22], [5.79, 3.94, 9.39], [1.61, 5.08, 9.91], [6.03, 6.97, 10.0], [2.0, 2.26, 10.58], [3.33, 7.13, 11.0], [5.97, 2.2, 11.56], [3.79, 4.06, 11.65], [6.37, 5.14, 12.08], [2.0, 5.55, 12.3], [5.35, 7.35, 12.32], [2.01, 1.85, 12.32], [5.38, 3.68, 12.37], [1.01, 0.39, 12.57], [3.62, 1.55, 13.04], [1.36, 3.3, 13.14], [4.03, 5.85, 13.68], [5.35, 3.38, 14.12], [1.3, 5.92, 14.65], [5.77, 0.31, 14.75], [1.65, 1.47, 15.17], [4.02, 1.85, 15.44], [0.66, 3.69, 15.44], [4.02, 5.54, 15.44], [0.66, 0.0, 15.44], [3.03, 4.07, 15.72], [5.65, 5.23, 16.14], [3.38, 7.01, 16.24], [6.06, 2.16, 16.77], [0.64, 7.07, 17.21], [3.33, 2.22, 17.73], [1.06, 4.0, 17.84], [3.67, 5.16, 18.26], [6.05, 5.54, 18.53], [2.68, 0.0, 18.53], [6.05, 1.85, 18.53], [2.68, 3.69, 18.53], [5.06, 0.38, 18.81], [0.94, 1.53, 19.22], [5.4, 3.32, 19.33], [1.35, 5.85, 19.85], [2.67, 3.38, 20.3], [5.34, 5.93, 20.84], [3.08, 0.29, 20.95], [5.7, 1.46, 21.41], [1.35, 1.87, 21.64], [4.7, 3.68, 21.65], [1.33, 5.54, 21.61], [4.7, 7.38, 21.66], [0.33, 4.09, 21.9], [2.91, 5.17, 22.34], [0.73, 7.01, 22.43], [3.38, 2.12, 22.95], [4.71, 6.97, 23.4], [0.64, 2.28, 23.96], [5.1, 4.16, 24.08], [0.89, 5.25, 24.63], [3.21, 5.49, 24.67], [0.08, 0.12, 24.61], [3.37, 1.8, 24.73], [6.68, 3.72, 24.8], [2.38, 0.33, 25.03], [5.04, 1.51, 25.26], [2.76, 3.3, 25.46], [6.48, 3.51, 26.52], [6.68, 5.08, 52.96], [6.67, 1.75, 52.97], [2.18, 5.34, 52.03], [2.18, 1.47, 52.04], [6.03, 3.41, 51.95], [3.98, 3.41, 52.0], [6.29, 7.11, 51.43], [3.6, 7.1, 51.02], [0.15, 3.41, 50.04], [2.77, 3.41, 49.7], [0.66, 7.1, 49.12], [2.71, 7.1, 49.15], [5.84, 5.05, 48.46], [5.84, 1.78, 48.46], [3.37, 5.43, 48.16], [3.38, 1.39, 48.16], [0.01, 5.09, 46.03], [0.01, 1.73, 46.03], [2.47, 5.48, 45.75], [2.47, 1.35, 45.75], [6.07, 3.41, 45.03], [4.03, 3.41, 45.05], [6.16, 7.1, 44.58], [3.58, 7.11, 44.23], [0.22, 3.41, 43.17], [2.79, 3.41, 42.82], [0.67, 7.11, 42.35], [2.71, 7.1, 42.37], [5.84, 5.04, 41.65], [5.83, 1.79, 41.64], [3.37, 5.43, 41.37], [3.38, 1.39, 41.37], [0.01, 5.09, 39.24], [0.01, 1.73, 39.24], [2.47, 5.48, 38.95], [2.47, 1.35, 38.96], [6.07, 3.41, 38.24], [4.03, 3.41, 38.25], [6.16, 7.1, 37.78], [3.58, 7.11, 37.44], [0.22, 3.41, 36.37], [2.79, 3.41, 36.03], [0.67, 7.11, 35.56], [2.71, 7.1, 35.57], [5.84, 5.04, 34.85], [5.83, 1.79, 34.85], [3.37, 5.43, 34.57], [3.38, 1.39, 34.57], [0.01, 5.09, 32.44], [0.01, 1.73, 32.44], [2.47, 5.37, 32.13], [2.47, 1.36, 32.15], [6.1, 3.41, 31.45], [4.05, 3.37, 31.47], [6.12, 7.11, 30.8], [3.49, 7.07, 30.61], [0.27, 3.41, 29.61], [2.85, 3.66, 29.26], [0.65, 7.11, 28.51], [2.72, 7.22, 28.69], [5.68, 5.1, 28.39], [5.78, 1.68, 28.21], [3.41, 5.57, 27.64], [3.35, 1.56, 27.86]], "relaxed_positions_A": [[0.2, 5.69, 7.51], [3.91, 5.94, 8.44], [1.71, 0.4, 8.64], [4.32, 1.53, 8.82], [6.63, 1.7, 9.39], [3.49, 3.78, 9.34], [0.0, 5.48, 9.2], [3.35, 0.04, 9.22], [5.79, 3.94, 9.39], [1.61, 5.08, 9.91], [6.03, 6.97, 10.0], [2.0, 2.26, 10.58], [3.33, 7.13, 11.0], [5.97, 2.2, 11.56], [3.79, 4.06, 11.65], [6.37, 5.14, 12.08], [2.0, 5.55, 12.3], [5.35, 7.35, 12.32], [2.01, 1.85, 12.32], [5.38, 3.68, 12.37], [1.01, 0.39, 12.57], [3.62, 1.55, 13.04], [1.36, 3.3, 13.14], [4.03, 5.85, 13.68], [5.35, 3.38, 14.12], [1.3, 5.92, 14.65], [5.77, 0.31, 14.75], [1.65, 1.47, 15.17], [4.02, 1.85, 15.44], [0.66, 3.69, 15.44], [4.02, 5.54, 15.44], [0.66, 0.0, 15.44], [3.03, 4.07, 15.72], [5.65, 5.23, 16.14], [3.38, 7.01, 16.24], [6.06, 2.16, 16.77], [0.64, 7.07, 17.21], [3.33, 2.22, 17.73], [1.06, 4.0, 17.84], [3.67, 5.16, 18.26], [6.05, 5.54, 18.53], [2.68, 0.0, 18.53], [6.05, 1.85, 18.53], [2.68, 3.69, 18.53], [5.06, 0.38, 18.81], [0.94, 1.53, 19.22], [5.4, 3.32, 19.33], [1.35, 5.85, 19.85], [2.67, 3.38, 20.3], [5.35, 5.93, 20.83], [3.08, 0.28, 20.94], [5.69, 1.46, 21.38], [1.35, 1.87, 21.64], [4.71, 3.69, 21.65], [1.33, 5.54, 21.61], [4.7, 7.38, 21.65], [0.34, 4.09, 21.91], [2.93, 5.18, 22.33], [0.72, 7.02, 22.42], [3.4, 2.11, 22.93], [4.71, 6.99, 23.4], [0.65, 2.26, 23.93], [5.11, 4.15, 24.09], [0.9, 5.25, 24.59], [3.22, 5.48, 24.66], [0.08, 0.11, 24.6], [3.39, 1.8, 24.71], [6.71, 3.71, 24.78], [2.39, 0.32, 25.0], [5.06, 1.52, 25.26], [2.75, 3.29, 25.43], [6.53, 3.51, 26.51], [6.69, 5.08, 52.95], [6.69, 1.76, 52.95], [2.2, 5.34, 52.01], [2.19, 1.48, 52.02], [6.04, 3.42, 51.93], [3.99, 3.41, 51.98], [6.3, 7.11, 51.41], [3.61, 7.11, 51.0], [0.16, 3.42, 50.02], [2.79, 3.41, 49.69], [0.68, 7.11, 49.11], [2.72, 7.11, 49.14], [5.86, 5.05, 48.45], [5.86, 1.78, 48.45], [3.39, 5.43, 48.15], [3.39, 1.4, 48.14], [0.03, 5.09, 46.02], [0.02, 1.74, 46.01], [2.48, 5.48, 45.73], [2.48, 1.36, 45.74], [6.09, 3.42, 45.01], [4.05, 3.42, 45.03], [6.17, 7.11, 44.56], [3.6, 7.11, 44.21], [0.23, 3.42, 43.15], [2.8, 3.41, 42.81], [0.68, 7.11, 42.33], [2.72, 7.11, 42.35], [5.85, 5.05, 41.63], [5.85, 1.79, 41.63], [3.39, 5.43, 41.35], [3.39, 1.4, 41.35], [0.03, 5.09, 39.22], [0.02, 1.74, 39.22], [2.48, 5.48, 38.94], [2.48, 1.36, 38.94], [6.09, 3.42, 38.22], [4.05, 3.42, 38.24], [6.17, 7.11, 37.76], [3.6, 7.11, 37.42], [0.23, 3.42, 36.35], [2.8, 3.41, 36.01], [0.68, 7.11, 35.54], [2.72, 7.11, 35.56], [5.85, 5.05, 34.83], [5.85, 1.79, 34.83], [3.39, 5.43, 34.55], [3.39, 1.4, 34.55], [0.03, 5.09, 32.43], [0.02, 1.74, 32.42], [2.49, 5.35, 32.14], [2.48, 1.36, 32.14], [6.11, 3.42, 31.43], [4.07, 3.37, 31.43], [6.14, 7.12, 30.84], [3.52, 7.06, 30.61], [0.27, 3.43, 29.58], [2.81, 3.64, 29.23], [0.66, 7.13, 28.55], [2.74, 7.21, 28.7], [5.71, 5.14, 28.33], [5.79, 1.7, 28.17], [3.41, 5.55, 27.63], [3.36, 1.56, 27.85]], "largest_force_eV_per_A": 0.06}, "run_times": ["structure search with the learned potential PET-MAD and D3 (136 atoms): 391 s on 16 vCPUs (AMD EPYC).", "r²SCAN+rVV10 potentials and edges of a bulk crystal in our DFT code, 2 runs (12 to 16 atoms): 8 to 18 s each on 16 vCPUs (Intel Xeon).", "HSE06 band edges of a bulk crystal in our DFT code, 2 runs (12 to 16 atoms): 8 to 14 s each on 16 vCPUs (AMD EPYC).", "r²SCAN+rVV10 relaxation of a slab in our DFT code, 3 runs (64 to 136 atoms): 101 to 548 s each on 16 vCPUs (Intel Xeon).", "r²SCAN+rVV10 single point of a slab in our DFT code, 3 runs (64 to 136 atoms): 51 to 284 s each on 16 vCPUs (Intel Xeon)."]}